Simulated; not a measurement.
{"formula": "KRaGdWO6", "space_group": "F-43m", "property": "band gap", "method": {"name": "HSE06, without phonons or spin–orbit coupling, but for the values that name the coupling", "program": "dft", "known_error": "In our tests on 25 oxides of early transition metals to which it gave 2 to 4 eV, HSE06 missed the measured gap, mostly an edge of absorption, by 0.4 eV on average, and was usually too wide."}, "notes": ["The least direct gap is taken within one spin.", "That is with the moments along c, and is only an estimate, since a magnet's band edges may be other states in the two methods.", "The remaining notes are on the crystal's structure and ground state.", "Nearly all the compounds of Ra from which the hull is built are copies of like elements' compounds, so a missing competing phase is likelier than usual.", "r²SCAN can choose the wrong magnetic order, or give one to a crystal that really has none."], "caution": "The crystal's structure or ground state is in some doubt; see the notes after the results.", "structure": {"cell": {"a": 8.445}, "sites": [["K", "4a", 0, 0, 0], ["Ra", "4b", 0.5, 0.5, 0.5], ["Gd", "4c", 0.25, 0.25, 0.25], ["W", "4d", 0.75, 0.75, 0.75], ["O", "24g", 0.5215, 0.25, 0.25]], "relaxed_in": "r²SCAN", "starting_structure": "a guess, made by putting other elements into another crystal's structure, with its cell estimated from like compounds, by learned potentials and a fit to DFT's volumes"}, "values": {"band_gap_eV": 3.85, "gap_type": "indirect, but nearly direct", "valence_top_at": "Γ", "conduction_bottom_at": "X", "least_direct_gap_eV": 3.87, "least_direct_gap_at": "X", "band_gap_with_spin_orbit_eV": 3.83}, "ground_state": {"method": "r²SCAN", "program": "dft", "energy_above_hull_meV_per_atom": 0, "band_gap_eV": 2.88, "band_gap_with_spin_orbit_eV": 2.86, "magnetic_order": "ferromagnetic", "kind_of_order_is_decided_in_this_method": false}, "notes_on_the_results": {"notes": ["Both edges belong to the majority spin.", "The gap with spin–orbit coupling is HSE06's, less the 0.02 eV that the coupling takes from the gap in r²SCAN on this structure.", "The remaining notes are on the crystal's structure and ground state.", "The magnetic order is undecided, since the lowest states are too close to rank with confidence.", "The gap depends on the order: in r²SCAN and on the same k-points, another state, with opposed spins and no net moment, has a gap that is 0.08 eV wider."]}, "run_times": {"this_property": ["HSE06 single point (10 atoms, 4×4×4 k-mesh, spin-polarised): 24 s on 16 vCPUs (Intel Xeon)."]}}